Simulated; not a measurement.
{"formula": "BaSr2Ge3S9", "space_group": "P-1", "property": "orbital make-up of the electronic states", "method": {"name": "r²SCAN+rVV10, with Löwdin's projections of the states", "program": "our DFT code", "known_error": "In our tests on 61 crystals, our DFT code and VASP agreed within 0.05 eV on a centre and 1 point on a share nine times in ten, but another choice of orbitals often changes a share by 10 to 60% of itself, and typically moves a centre by 0.1 eV, or by 0.3 for an early metal's d and 0.7 for a metal's p."}, "notes": ["Our DFT code projects the states on free atoms' orbitals, made orthogonal by Löwdin's method, and our own script averages over energy, so counts and shares are approximate.", "A shell's centre is the mean energy of the middle 80% of its filled states, over all its element's atoms, and its marks are the means around their 10% and 90% points. Its count includes its share of the bonds, so a formally empty shell has one too.", "Energies are from the valence-band top, and states are counted down to −17 eV. A shell may have gaps between its marks, so its centre is a mean and needn't be a level. Weight in a distant band can pull a mark far out, and the centre too.", "The shares of the highest filled and the lowest empty state are means over any states that are degenerate with them. Those within 0.3 eV can differ, since a flatter band nearby can outweigh that state.", "The rest of the states lies in shells that aren't named, such as most elements' outer s, or in no orbital, as between the atoms. Most metals' empty p shells aren't projected on, so their neighbours' counts and shares take in part of that weight.", "The empty d shells of Ba and Sr are projected on for the shares, and not for the counts.", "The d shells of Ba and Sr are wide enough to take in part of the neighbours' states, so their weight in the filled states can be too high.", "These states are calculated without spin–orbit coupling, which would split Ba 5p.", "The remaining notes are on the crystal's structure and ground state.", "The gap in r²SCAN+rVV10 is typically 20 to 30% too narrow, by our tests."], "structure": {"cell": {"a": 8.425, "b": 8.426, "c": 11.909, "alpha": 91, "beta": 109.08, "gamma": 103.39}, "sites": [["Ba", "2i", 0.1503, 0.0808, 0.3532], ["Sr", "2i", 0.2269, 0.5753, 0.6932], ["Sr", "2i", 0.2451, 0.2477, 1.001], ["Ge", "2i", 0.2528, 0.7697, 0.0379], ["Ge", "2i", 0.2954, 0.5602, 0.3154], ["Ge", "2i", 0.3603, 0.0896, 0.6967], ["S", "2i", 0.0657, 0.8734, 0.9091], ["S", "2i", 0.1083, 0.6463, 0.1562], ["S", "2i", 0.1492, 0.456, 0.4277], ["S", "2i", 0.1852, 0.8766, 0.5787], ["S", "2i", 0.2001, 0.2311, 0.7416], ["S", "2i", 0.3677, 0.6089, 0.9654], ["S", "2i", 0.4002, 0.371, 0.2615], ["S", "2i", 0.4539, 0.995, 0.1462], ["S", "2i", 0.4818, 0.7965, 0.4151]], "relaxed_in": "r²SCAN+rVV10", "starting_structure": "a guess, made by putting other elements into another crystal's structure, and relaxing or resizing it with learned potentials"}, "values": {"filled_shells": {"Ba 5p": {"electrons_per_atom": 6.0, "centre_eV": -12.07, "lower_mark_eV": -12.7, "upper_mark_eV": -11.4}, "Ge 4s": {"electrons_per_atom": 1.2, "centre_eV": -10.07, "lower_mark_eV": -14.3, "upper_mark_eV": -6.1}, "Ge 4p": {"electrons_per_atom": 2.2, "centre_eV": null, "lower_mark_eV": null, "upper_mark_eV": -2.5}, "S 3p": {"electrons_per_atom": 4.9, "centre_eV": -1.95, "lower_mark_eV": -5.0, "upper_mark_eV": -0.6}}, "shares_within_0.3_eV_of_the_valence_band_top_percent": {"S 3p": 93, "Sr 4d": 2, "Ba 5d": 1, "Ge 4p": 1, "the rest": 2}, "shares_within_0.3_eV_of_the_conduction_band_bottom_percent": {"S 3p": 38, "Ge 4s": 29, "Sr 4d": 12, "Ba 5d": 5, "Ge 4p": 4, "the rest": 13}, "shares_of_the_highest_filled_state_percent": {"S 3p": 96, "Ba 5d": 1, "Sr 4d": 1, "the rest": 2}, "shares_of_the_lowest_empty_state_percent": {"S 3p": 36, "Ge 4s": 30, "Sr 4d": 14, "Ba 5d": 5, "Ge 4p": 2, "the rest": 13}}, "ground_state": {"method": "r²SCAN+rVV10", "program": "our DFT code", "energy_above_hull_meV_per_atom": 0, "magnetic_order": "none"}, "notes_on_the_results": {"notes": ["Part of Ge 4p lies far down, among the s bands, which pull its lower mark down to −12.6 eV, and can pull its centre too, which comes out at −6.23 eV, so neither is given as a value.", "The highest energy at which Ba 5p holds most of the states is −12.27 eV, with no empty range between that and the next filled states."]}, "run_times": {"this_property": ["Our DFT code, r²SCAN+rVV10 single point with density of states, 2 runs (30 atoms, 36 k-points, 280-point k-mesh for the density of states): 2.4 to 3.0 min each on 16 vCPUs (AMD EPYC).", "Of these, the runs added for the analysis of the shells (methods run: r²SCAN+rVV10) used 49 vCPU-minutes.", "Of these, the runs added for the analysis of the band edges (methods run: r²SCAN+rVV10) used 38 vCPU-minutes.", "A calculation may also rest on runs that weren't added for it."]}}